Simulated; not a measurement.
{"material": "I4mm BaSrTi₂O₆(100) [perovskite (110)] on F-43m CdTe(110)", "family": "junctions of semiconductors and insulators", "design": {"substrate": "CdTe", "film": "BaSrTi2O6", "fit": 1}, "method": "One abrupt interface between two stoichiometric slabs in vacuum, at 0 K, with the film strained to the substrate. Indices are on the axes of each space group's standard setting. Each crystal was relaxed beforehand in r²SCAN+rVV10 in VASP. The learned potential PET-MAD ranked its faces and endings, and with D3 chose the arrangement, and but for magnetic metals and some other magnets set the film's thinning and inner displacements and each slab's far face, which DFT holds as they are. r²SCAN+rVV10 in our DFT code (PAW, 480 eV, dipole correction) relaxed up to 6 Å on each side of the interface, and the same atoms of each slab alone, for up to three pairs of endings. The values are those of the pair with the highest work of separation less the cost of its two cuts, which is the potential's less what the bare slabs gain in DFT. Band edges are those of the unstrained bulk crystals in HSE06, plus any spin–orbit shift from r²SCAN in VASP, lined up by the atoms' potentials in each slab's middle, and followed to the interface along any field there.", "check_against_measurements": {"summary": "The valence offsets were compared with published measurements on 103 pairs, whatever face was measured, and the conduction offsets on 40, many of them derived from measured gaps. They were 0.91 and 0.93 eV off (root mean square). Half of the valence offsets were within 0.38 eV, but 19 missed by over 1 eV, and the worst by 3.9 eV. Sorted afterwards, those with a face that is said to be made neutral by a partly filled plane, or with a warning of a field, did no better than predicting no change, and those with a gap of over 6 eV were about 1.2 eV off. The work and the dipole are unchecked. About a fifth of the library was added after this comparison: most of its magnets, ordered alloys and semimetals, every crystal of over 24 atoms, and those with Pr, Nd or a noble gas.", "properties": {"valence offset": {"bar": "missed, with a mean error in a change of 0.92 eV, against a bar of 0.35 and 1.76 for predicting no change", "least_change_taken_as_resolved": "0.95 eV"}, "conduction offset": {"bar": "missed, with a mean error in a change of 0.70 eV, against a bar of 0.35 and 1.42 for predicting no change", "least_change_taken_as_resolved": "0.95 eV"}}}, "known_limit": "Our DFT code often warns that a k-mesh, which is shifted off Γ, lacks the crystal's symmetry. For 107 bulk crystals with that warning, the HSE06 gaps were within 0.1 eV of VASP's. Its effect on the slabs is untested.", "warnings": ["BaSrTi₂O₆ is a small ordered cell, which stands for a crystal whose mixed atoms are usually disordered. Its gap and band edges may differ from a random one's by a few tenths of an eV.", "Nothing tests how far the two crystals would react in time, or whether this interface could be grown. Other faces, endings or oxygen contents can give very different values."], "caution": "Some of these results are doubtful; see the notes after them.", "substrate": {"formula": "CdTe", "space_group": "F-43m", "lattice_lengths_A": [6.527, 6.527, 6.527], "face": "(110)", "cells_in_the_ending": 1, "outer_planes_before_relaxing": "CdTe, CdTe at 2.3 Å", "on_the_relaxed_bare_face": "each element's outermost atom lies at a depth of 0.0 Å for Te and 0.8 Å for Cd", "hse06_gap_eV": 1.29, "r2scan_rvv10_gap_without_spin_orbit_coupling_eV": 1.17, "spin_orbit_coupling_included": true, "bare_ionisation_energy_eV": 5.45, "bare_electron_affinity_eV": 4.16}, "film": {"formula": "BaSrTi2O6", "space_group": "I4mm", "lattice_lengths_A": [5.577, 5.577, 7.928], "face": "(100)", "cells_in_the_ending": 1, "outer_planes_before_relaxing": "O₂, BaSrTi₂O₂ at 1.4 Å, O₄ at 2.8 Å (the cut goes through a plane of O₄, and leaves it partly filled, with O₂)", "on_the_relaxed_bare_face": "each element's outermost atom lies at a depth of 0.0 Å for O, 0.9 Å for Ba, 1.1 Å for Sr and 1.2 Å for Ti", "note": "The lattice lengths are the unstrained crystal's, and the bare levels the strained film's.", "hse06_gap_eV": 3.31, "r2scan_rvv10_gap_without_spin_orbit_coupling_eV": 2.23, "spin_orbit_coupling_included": true, "bare_ionisation_energy_eV": 6.99, "bare_electron_affinity_eV": 3.68}, "fit": "2 cells of BaSrTi₂O₆(100) on 3 of CdTe(110), with [001] along [1-1-2], in 90.4 Å² and 200 atoms; the film is strained by +1.4% and +0.8% in the plane and +0.1% along its normal", "values": {"valence_offset_eV": -2.29, "conduction_offset_eV": -0.28, "work_of_separation_J_per_m2": 0.58, "shortest_distance_across_A": 2.23, "interface_dipole_eV": -0.76, "alignment": "staggered (type II), with the lower conduction edge in BaSrTi₂O₆ and the higher valence edge in CdTe"}, "standard_errors": {}, "definitions": {"valence_offset_eV": "The film's valence edge less the substrate's.", "conduction_offset_eV": "The film's conduction edge less the substrate's.", "work_of_separation_J_per_m2": "The energy to part the interface into two relaxed slabs, with the film still strained.", "shortest_distance_across_A": "The shortest distance between an atom of the substrate and one of the film.", "interface_dipole_eV": "How far joining raises the film's levels against the substrate's, from where a common vacuum level puts them."}, "search": ["the learned potential PET-MAD, with D3's dispersion, relaxed 32 placings, and has a work of separation of 0.61 J/m² for this one", "CdTe ends, before relaxing and in one cell of its face, in CdTe, CdTe at 2.3 Å", "BaSrTi₂O₆ ends, before relaxing and in one cell of its face, in O₂, BaSrTi₂O₂ at 1.4 Å, O₄ at 2.8 Å (the cut goes through a plane of O₄, and leaves it partly filled, with O₂)", "BaSrTi₂O₆'s indices are on its ordered cell's axes, and its (100) is the (110) face of its parent perovskite"], "other_endings": [], "bonding": "shortest distance across 2.23 Å (O–Cd, the film's atom first); contacts within 1.17 times their covalent radii and 0.7 Å of both atoms' shortest: O–Cd 3.3 per nm² at 2.23–2.28 Å, Ti–Te 2.2 per nm² at 3.13–3.33 Å, Ba–Te 3.3 per nm² at 3.34–3.98 Å, Sr–Te 2.2 per nm² at 3.57–3.78 Å", "structure": {"cell_A": [[4.615, 6.527, 0.0], [-9.23, 6.527, 0.0], [0.0, 0.0, 56.0]], "symbols": "Cd Te Cd Te Cd Te Cd Te Cd Te Cd Te Cd Te Cd Te Cd Te Cd Te Cd Te Cd Te Cd Te Cd Te Cd Te Cd Te Cd Te Cd Te Cd Te Cd Te Cd Te Cd Te Cd Te Cd Te Cd Te Cd Te Cd Te Cd Te Cd Te Cd Te O O Ba Sr Ti Ti O O O O O O Ba Sr Ti Ti O O O O O O Ba Sr Ti Ti O O O O O O Ba Sr Ti Ti O O O O O O Ba Sr Ti Ti O O O O O O Ba Sr Ti Ti O O O O O O Ba Sr Ti Ti O O O O O O Ba Sr Ti Ti O O O O O O Ba Sr Ti Ti O O O O O O Ba Sr Ti Ti O O O O O O Ba Sr Ti Ti O O O O O O Ba Sr Ti Ti O O O O O O Ba Sr Ti Ti O O O O O O Ba Sr Ti Ti O O O O", "substrate_atoms": 60, "positions_from_the_learned_potential_A": [[-2.31, 10.26, 7.92], [-4.62, 11.57, 7.12], [-4.62, 6.46, 9.54], [-2.31, 8.11, 9.66], [-2.31, 9.79, 11.93], [-4.62, 11.42, 11.93], [-4.62, 13.05, 14.23], [-2.31, 8.16, 14.23], [-2.31, 9.79, 16.54], [-4.62, 11.42, 16.54], [-4.62, 6.53, 18.85], [-2.31, 8.16, 18.85], [-2.31, 9.79, 21.16], [-4.62, 11.42, 21.16], [-4.62, 6.53, 23.46], [-2.31, 8.16, 23.46], [-2.29, 9.87, 25.72], [-4.71, 11.24, 25.62], [-4.45, 6.74, 27.82], [-2.39, 8.62, 28.25], [2.3, 3.73, 7.92], [-0.0, 5.04, 7.12], [-4.62, 12.99, 9.54], [-6.93, 8.11, 9.66], [2.31, 3.26, 11.93], [0.0, 4.9, 11.93], [0.0, 6.53, 14.23], [-6.92, 8.16, 14.23], [2.31, 3.26, 16.54], [0.0, 4.9, 16.54], [0.0, 0.0, 18.85], [-6.92, 8.16, 18.85], [-6.92, 9.79, 21.16], [0.0, 4.9, 21.16], [0.0, 0.0, 23.46], [-6.92, 8.16, 23.46], [2.19, 3.11, 25.96], [0.07, 5.04, 25.89], [-4.62, 12.73, 27.96], [-6.97, 7.93, 28.25], [-2.31, 3.73, 7.92], [-4.62, 5.04, 7.12], [-0.0, 6.46, 9.54], [2.3, 8.11, 9.66], [-2.31, 3.26, 11.93], [-4.62, 4.9, 11.93], [-4.62, 6.53, 14.23], [2.31, 8.16, 14.23], [-2.31, 3.26, 16.54], [-4.62, 4.9, 16.54], [0.0, 6.53, 18.85], [2.31, 8.16, 18.85], [-2.31, 3.26, 21.16], [-4.62, 4.9, 21.16], [0.0, 6.53, 23.46], [2.31, 8.16, 23.46], [-2.15, 3.41, 25.61], [-4.53, 4.9, 25.75], [-0.02, 7.17, 27.8], [-2.06, 1.56, 27.64], [2.22, 5.98, 48.87], [-6.64, 7.62, 48.88], [-2.16, 1.89, 47.95], [0.08, 5.17, 47.72], [-7.75, 8.25, 47.7], [3.33, 5.28, 47.72], [0.13, 0.28, 47.8], [-6.71, 10.05, 47.72], [-6.91, 7.61, 46.23], [0.03, 2.87, 46.57], [2.58, 5.94, 46.22], [-4.3, 10.79, 46.5], [2.42, 3.51, 44.97], [0.11, 0.21, 44.98], [1.19, 6.78, 45.02], [-1.05, 3.43, 45.01], [0.18, 5.19, 45.01], [-2.07, 1.89, 45.0], [2.52, 5.96, 43.6], [-4.41, 10.86, 43.63], [-6.71, 7.59, 43.62], [0.2, 2.7, 43.59], [-2.19, 1.88, 42.22], [0.07, 5.13, 42.22], [1.19, 1.88, 42.22], [3.5, 5.14, 42.22], [-9.02, 6.8, 42.21], [-6.7, 10.05, 42.21], [-6.71, 7.59, 40.81], [0.2, 2.7, 40.84], [2.52, 5.96, 40.83], [-4.41, 10.86, 40.8], [2.42, 3.51, 39.43], [0.07, 0.24, 39.43], [1.19, 6.77, 39.43], [-1.11, 3.51, 39.43], [0.21, 5.17, 39.42], [-2.09, 1.9, 39.42], [2.52, 5.96, 38.02], [-4.41, 10.86, 38.05], [-6.71, 7.59, 38.04], [0.2, 2.7, 38.01], [-2.19, 1.88, 36.64], [0.07, 5.13, 36.64], [1.19, 1.88, 36.64], [3.5, 5.14, 36.64], [-9.02, 6.8, 36.63], [-6.7, 10.05, 36.63], [-6.78, 7.6, 35.17], [0.17, 2.74, 35.32], [2.53, 5.96, 35.19], [-4.4, 10.83, 35.22], [2.45, 3.5, 33.89], [0.12, 0.29, 33.82], [1.25, 6.75, 33.91], [-1.11, 3.46, 33.84], [0.18, 5.21, 33.87], [-2.1, 1.88, 33.86], [2.33, 6.06, 32.28], [-4.46, 10.94, 32.47], [-6.56, 7.52, 32.33], [0.26, 2.69, 32.67], [-2.19, 1.89, 30.96], [0.09, 5.17, 31.25], [1.06, 2.1, 31.05], [-5.59, 11.57, 31.19], [0.17, 0.43, 31.18], [-6.71, 10.07, 31.14], [-0.0, 3.05, 30.07], [-4.72, 11.31, 29.65], [-2.4, 9.25, 48.87], [-2.02, 4.35, 48.88], [-6.77, 5.16, 47.95], [-4.53, 8.43, 47.72], [-3.14, 4.99, 47.7], [-1.29, 8.54, 47.72], [-4.48, 3.54, 47.8], [-2.09, 6.79, 47.72], [-2.3, 4.35, 46.23], [-4.58, 6.13, 46.57], [-2.03, 9.2, 46.22], [0.32, 7.53, 46.5], [-2.19, 6.77, 44.97], [-4.51, 3.47, 44.98], [-3.43, 10.04, 45.02], [-5.67, 6.69, 45.01], [-4.43, 8.45, 45.01], [-6.69, 5.16, 45.0], [-2.09, 9.23, 43.6], [0.2, 7.59, 43.63], [-2.09, 4.33, 43.62], [-4.41, 5.96, 43.59], [-6.81, 5.14, 42.22], [-4.54, 8.4, 42.22], [-3.42, 5.14, 42.22], [-1.11, 8.41, 42.22], [-4.41, 3.54, 42.21], [-2.09, 6.79, 42.21], [-2.09, 4.33, 40.81], [-4.41, 5.96, 40.84], [-2.09, 9.23, 40.83], [0.2, 7.59, 40.8], [-2.19, 6.78, 39.43], [-4.54, 3.5, 39.43], [-3.42, 10.04, 39.43], [-5.73, 6.77, 39.43], [-4.41, 8.43, 39.42], [-6.7, 5.16, 39.42], [-2.09, 9.23, 38.02], [0.2, 7.59, 38.05], [-2.09, 4.33, 38.04], [-4.41, 5.96, 38.01], [-6.81, 5.14, 36.64], [-4.54, 8.4, 36.64], [-3.42, 5.14, 36.64], [-1.11, 8.41, 36.64], [-4.41, 3.54, 36.63], [-2.09, 6.79, 36.63], [-2.15, 4.34, 35.2], [-4.45, 5.98, 35.3], [-2.07, 9.22, 35.17], [0.22, 7.57, 35.29], [-2.19, 6.77, 33.9], [-4.5, 3.53, 33.89], [-3.34, 9.99, 33.84], [-5.77, 6.76, 33.81], [-4.42, 8.45, 33.84], [-6.74, 5.15, 33.81], [-2.32, 9.25, 32.24], [0.07, 7.72, 32.65], [-2.06, 4.22, 32.36], [-4.41, 5.86, 32.62], [-6.85, 5.14, 30.82], [-4.51, 8.39, 31.1], [-3.46, 5.29, 31.21], [-0.84, 8.32, 31.16], [-4.49, 3.45, 31.1], [-2.17, 6.65, 31.18], [-4.48, 5.98, 29.9], [0.16, 7.31, 30.04]], "relaxed_positions_A": [[-2.31, 10.26, 7.92], [-4.62, 11.57, 7.12], [-4.62, 6.46, 9.54], [-2.31, 8.11, 9.66], [-2.31, 9.79, 11.93], [-4.62, 11.42, 11.93], [-4.62, 13.05, 14.23], [-2.31, 8.16, 14.23], [-2.31, 9.79, 16.54], [-4.62, 11.42, 16.54], [-4.62, 6.53, 18.85], [-2.31, 8.16, 18.85], [-2.31, 9.79, 21.16], [-4.62, 11.42, 21.16], [-4.62, 6.53, 23.46], [-2.31, 8.16, 23.46], [-2.29, 9.88, 25.69], [-4.72, 11.24, 25.62], [-4.44, 6.74, 27.82], [-2.39, 8.65, 28.24], [2.3, 3.73, 7.92], [-0.0, 5.04, 7.12], [-4.62, 12.99, 9.54], [-6.93, 8.11, 9.66], [2.31, 3.26, 11.93], [0.0, 4.9, 11.93], [0.0, 6.53, 14.23], [-6.92, 8.16, 14.23], [2.31, 3.26, 16.54], [0.0, 4.9, 16.54], [0.0, 0.0, 18.85], [-6.92, 8.16, 18.85], [-6.92, 9.79, 21.16], [0.0, 4.9, 21.16], [0.0, 0.0, 23.46], [-6.92, 8.16, 23.46], [2.17, 3.1, 25.93], [0.06, 5.04, 25.9], [-4.61, 12.71, 27.98], [-6.97, 7.94, 28.25], [-2.31, 3.73, 7.92], [-4.62, 5.04, 7.12], [-0.0, 6.46, 9.54], [2.3, 8.11, 9.66], [-2.31, 3.26, 11.93], [-4.62, 4.9, 11.93], [-4.62, 6.53, 14.23], [2.31, 8.16, 14.23], [-2.31, 3.26, 16.54], [-4.62, 4.9, 16.54], [0.0, 6.53, 18.85], [2.31, 8.16, 18.85], [-2.31, 3.26, 21.16], [-4.62, 4.9, 21.16], [0.0, 6.53, 23.46], [2.31, 8.16, 23.46], [-2.14, 3.4, 25.61], [-4.53, 4.9, 25.75], [-0.02, 7.2, 27.79], [-2.04, 1.58, 27.68], [2.22, 5.98, 48.87], [-6.63, 7.61, 48.89], [-2.15, 1.89, 47.96], [0.09, 5.17, 47.73], [-7.75, 8.25, 47.7], [3.33, 5.27, 47.72], [0.14, 0.28, 47.81], [-6.7, 10.05, 47.72], [-6.91, 7.61, 46.23], [0.04, 2.86, 46.57], [2.58, 5.94, 46.23], [-4.3, 10.79, 46.51], [2.43, 3.5, 44.97], [0.11, 0.21, 44.98], [1.19, 6.77, 45.03], [-1.05, 3.43, 45.01], [0.19, 5.19, 45.01], [-2.07, 1.89, 45.01], [2.53, 5.96, 43.6], [-4.41, 10.85, 43.63], [-6.7, 7.59, 43.62], [0.2, 2.69, 43.6], [-2.19, 1.88, 42.22], [0.08, 5.13, 42.22], [1.2, 1.88, 42.22], [3.51, 5.14, 42.22], [-9.02, 6.8, 42.22], [-6.7, 10.05, 42.22], [-6.7, 7.59, 40.81], [0.21, 2.7, 40.84], [2.53, 5.96, 40.83], [-4.41, 10.85, 40.81], [2.42, 3.51, 39.43], [0.08, 0.24, 39.43], [1.2, 6.77, 39.43], [-1.11, 3.51, 39.43], [0.21, 5.17, 39.43], [-2.08, 1.89, 39.43], [2.53, 5.96, 38.02], [-4.41, 10.85, 38.05], [-6.7, 7.59, 38.04], [0.2, 2.69, 38.02], [-2.19, 1.88, 36.64], [0.08, 5.13, 36.64], [1.2, 1.88, 36.64], [3.51, 5.14, 36.64], [-9.02, 6.8, 36.64], [-6.7, 10.05, 36.64], [-6.78, 7.6, 35.19], [0.17, 2.74, 35.33], [2.53, 5.96, 35.21], [-4.41, 10.84, 35.23], [2.45, 3.5, 33.89], [0.12, 0.28, 33.83], [1.25, 6.75, 33.91], [-1.1, 3.47, 33.85], [0.18, 5.21, 33.89], [-2.11, 1.89, 33.89], [2.33, 6.08, 32.32], [-4.47, 10.94, 32.49], [-6.57, 7.53, 32.34], [0.26, 2.68, 32.69], [-2.2, 1.9, 31.0], [0.11, 5.16, 31.25], [1.06, 2.09, 31.06], [-5.57, 11.59, 31.2], [0.14, 0.41, 31.19], [-6.74, 10.11, 31.16], [-0.01, 3.03, 30.09], [-4.69, 11.27, 29.68], [-2.4, 9.24, 48.87], [-2.02, 4.35, 48.89], [-6.77, 5.15, 47.96], [-4.53, 8.43, 47.73], [-3.14, 4.99, 47.7], [-1.28, 8.54, 47.72], [-4.48, 3.54, 47.81], [-2.09, 6.78, 47.72], [-2.29, 4.34, 46.23], [-4.58, 6.13, 46.57], [-2.03, 9.2, 46.23], [0.32, 7.53, 46.51], [-2.19, 6.77, 44.97], [-4.5, 3.47, 44.98], [-3.42, 10.04, 45.03], [-5.66, 6.69, 45.01], [-4.43, 8.45, 45.01], [-6.68, 5.15, 45.01], [-2.09, 9.22, 43.6], [0.21, 7.59, 43.63], [-2.09, 4.33, 43.62], [-4.41, 5.96, 43.6], [-6.81, 5.14, 42.22], [-4.54, 8.4, 42.22], [-3.42, 5.14, 42.22], [-1.11, 8.4, 42.22], [-4.41, 3.53, 42.22], [-2.08, 6.79, 42.22], [-2.09, 4.33, 40.81], [-4.41, 5.96, 40.84], [-2.09, 9.22, 40.83], [0.2, 7.59, 40.81], [-2.19, 6.77, 39.43], [-4.54, 3.5, 39.43], [-3.42, 10.04, 39.43], [-5.72, 6.77, 39.43], [-4.41, 8.43, 39.43], [-6.7, 5.16, 39.43], [-2.09, 9.22, 38.02], [0.21, 7.59, 38.05], [-2.09, 4.33, 38.04], [-4.41, 5.96, 38.02], [-6.81, 5.14, 36.64], [-4.54, 8.4, 36.64], [-3.42, 5.14, 36.64], [-1.11, 8.4, 36.64], [-4.41, 3.53, 36.64], [-2.08, 6.79, 36.64], [-2.14, 4.34, 35.22], [-4.45, 5.99, 35.31], [-2.08, 9.22, 35.19], [0.21, 7.57, 35.31], [-2.19, 6.77, 33.9], [-4.5, 3.52, 33.89], [-3.34, 9.98, 33.84], [-5.77, 6.76, 33.82], [-4.43, 8.45, 33.86], [-6.74, 5.15, 33.81], [-2.33, 9.26, 32.27], [0.07, 7.73, 32.67], [-2.05, 4.23, 32.38], [-4.4, 5.86, 32.63], [-6.84, 5.14, 30.84], [-4.52, 8.42, 31.09], [-3.47, 5.29, 31.21], [-0.84, 8.31, 31.17], [-4.5, 3.46, 31.11], [-2.17, 6.67, 31.2], [-4.48, 6.01, 29.92], [0.16, 7.31, 30.06]], "largest_force_eV_per_A": 0.06}, "notes_on_the_results": {"warnings": ["BaSrTi₂O₆'s bare levels, and so the dipole, are those of its partly filled plane, and may be far from a real surface's. So may the line-up, where the crystals hardly bond."]}, "run_times": ["structure search with the learned potential PET-MAD and D3 (200 atoms): 620 s on 16 vCPUs (AMD EPYC).", "r²SCAN+rVV10 potentials and edges of a bulk crystal in our DFT code, 2 runs (2 to 10 atoms): 4 to 10 s each on 16 vCPUs (AMD EPYC).", "HSE06 band edges of a bulk crystal in our DFT code, 2 runs (2 to 10 atoms): 9 to 11 s each on 16 vCPUs (AMD EPYC).", "r²SCAN+rVV10 relaxation of a slab in our DFT code, 3 runs (60 to 200 atoms): 24 to 995 s each on 16 vCPUs (AMD EPYC).", "r²SCAN+rVV10 single point of a slab in our DFT code, 3 runs (60 to 200 atoms): 40 to 462 s each on 16 vCPUs (AMD EPYC, Intel Xeon)."]}